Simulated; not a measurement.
{"reaction": "Ir(CH2CHCH2)(CO)2 + CH3OH → IrH(CH2CHCH2)(CH3O)(CO)2", "what": "Oxidative addition in the gas: the metal inserts into the O–H bond of CH3OH.", "abbreviations": {"CH2CHCH2": "allyl"}, "about": "One reaction of two uncharged molecules in the gas. The first is a precursor for atomic layer or chemical vapour deposition, a fragment of one or the product of its earlier exchanges, and the other a co-reactant, etchant, by-product or radical that it may meet. Such reactions run where doses overlap, and are only analogues of those on a surface. The reaction was listed by rule, so the same pair may react faster in another way, and its molecules may never have been made. Each is taken as a monomer, though some, such as BH3 and many of Al's, dimerise. Formulas show which atoms are joined, and no multiple bonds.", "method": {"program": "PySCF 2.15.1, in Gaussian basis sets with density fitting. Elements beyond Kr have scalar-relativistic core potentials, and lighter ones no relativity.", "search": "The learned potential OrbMol-v2 searched each molecule's shapes, conformers and spins. It sought the path from random guesses with the bonds half made, and by drawing the free molecules together, and followed each saddle down on both sides. Isomers of one complex are taken to interconvert freely.", "structures": "The lowest few forms of each molecule and the lowest path's saddles were relaxed in ωB97X-D3(BJ), in def2-TZVP with def2-SVP on C and H. So were that path's intermediates, and the reactants' complex and the deepest one where the potential binds them by over 34 kJ/mol, in one whole spin. That functional also gave the harmonic vibrations (by finite differences), the dipoles, the Mayer bond orders and the Hirshfeld charges, whose free atoms are spherical, spin-restricted Hartree–Fock ones.", "energies": "Single points on those structures in def2-TZVPD, with no counterpoise correction. ωB97M-V is the main method, and each molecule has the spin that is lowest in it. Open shells are unrestricted, and so is a singlet saddle, pair's complex or molecule with a partly filled d shell, where ωB97X-D3(BJ) finds that lower. Those states were tested for stability only in that functional, from which the others start. The d⁰ molecules of Cr, Ru and Os were tested too, unless a doubt says otherwise, but are taken as open shells only where all four functionals prefer that by 8 kJ/mol or more, since exact exchange favours it. Other singlet molecules are restricted and untested. r²SCAN has no exact exchange, and usually puts barriers too low. Spin–orbit coupling is left out, but for the levels of free O, OH and halogen atoms, which are from separate first-order PBE0 runs in our DFT code.", "CCSD(T)": "On restricted Hartree–Fock orbitals with a frozen core, in def2-TZVPP, plus MP2's change on going to def2-QZVPP. It isn't extrapolated to a complete basis. Transition metals' outer s and p shells, and the d shells of Ga to Br and In to I, are correlated in these valence bases with no counterpoise correction, which overbinds their saddles and complexes (by up to 26 kJ/mol, or 39%, in a few tests in MP2).", "thermal_terms": "Ideal gases at 1 bar, of rigid rotors with unscaled harmonic vibrations, each in one conformer. The entropy of modes under about 100 cm⁻¹ is damped by Grimme's formula. All the methods share these terms.", "rates": "Transition-state theory from the free reactants over each saddle, with Eckart's tunnelling. That is in series with their meeting, as hard spheres 5 Å across, and with the products' parting, by detailed balance with such a meeting (or for a single product, with its falling apart at kT/h). They're forward rates, in the limit of high pressure, with any complex in a steady state. An error of 10 kJ/mol changes one eightfold at 300 °C. The shared entropies' error can be tenfold too, and isn't in the spread."}, "known_errors": ["Against measurements on small molecules, ωB97M-V missed three of our five marks. Its reaction enthalpies are off by 7 kJ/mol on average (8%) in 27 cases with no transition metal, which passed, and by 20 (24%) in 14 with one, which missed. Its 16 rates of abstraction are off threefold on average, which passed. Its 12 other rates are off twentyfold, and their changes between like cases by 106%, which missed. The worst are its only two of transition metals: Ti(NMe2)4 with NH3 is ten million times too slow, for no known reason, and Fe(CO)4 with H2, which changes spin, 20,000 times too fast. Its 20 activation energies are off by 7 kJ/mol (42%), which missed. In that order CCSD(T), which lacks that Ti case, is off by 6%, 16%, elevenfold, eightfold and 21%. Four more cases have no calculated rate. Nearly all the rates are of silanes and germanes, and none is of Mo, W, Ru, Rh or Ir, nor of an exchange between centres, a silylation, an addition to an oxo or a transfer of O.", "In 47 random cases with a rate, most of them small, a separate search from other random starts gave one over ten times higher in 1 (2%), by 300,000 times, and over ten times lower in 2.", "DFT refines only the potential's lowest saddle for a stage, unless that fails. "], "molecules": {"Ir(CH2CHCH2)(CO)2": {"spin": "singlet", "charges_e": ["Ir -0.00"], "dipole_D": 2.63, "symmetry_number": 1}, "CH3OH": {"spin": "singlet", "reacting_bonds": ["O–H 0.96 Å, order 0.98"], "charges_e": ["O -0.26"], "dipole_D": 1.78, "symmetry_number": 1}, "IrH(CH2CHCH2)(CH3O)(CO)2": {"spin": "singlet", "reacting_bonds": ["Ir–O 2.03 Å, order 0.61", "Ir–H 1.60 Å, order 0.83"], "charges_e": ["Ir +0.20"], "dipole_D": 2.37, "symmetry_number": 1}}, "the_parted_bond_in_the_product": "O–H 2.57 Å, order 0.00", "reaction_enthalpy_at_298_K_kJ_mol": {"ωB97M-V": 15.2, "PW6B95-D3(BJ)": 29.8, "PBE0-D3(BJ)": 23.6, "r²SCAN-D4": 5.5, "CCSD(T)": 14.3, "range": "24.3 kJ/mol, 137% of their mean size", "signs": "agree"}, "of_which_zero_point_kJ_mol": 2.2, "reaction_entropy_at_298_K_J_mol_K": -177.3, "ωB97M-V_reaction_free_energy_at_1_bar_kJ_mol": {"100 °C": 81.6, "200 °C": 99.5, "300 °C": 117.2, "400 °C": 134.8}, "paths": [{"whole_spin": "singlet", "tries": 240, "path": "The lowest found. A lower one may exist.", "stages": [{"saddle_between": "the reactants' complex and the product, by descents on the potential, whose saddle is like this one", "imaginary_mode_cm-1": "1301i", "enthalpy_over_the_free_reactants_at_298_K_kJ_mol": {"ωB97M-V": 132.5, "PW6B95-D3(BJ)": 141.5, "PBE0-D3(BJ)": 130.6, "r²SCAN-D4": 108.0, "CCSD(T)": 126.9, "range": "33.5 kJ/mol, 26% of their mean size", "signs": "agree"}, "of_which_zero_point_kJ_mol": -5.3, "entropy_at_298_K_J_mol_K": -173.1, "parting": ["O–H 1.41 Å, order 0.32"], "forming": ["Ir–O 2.18 Å, order 0.41", "Ir–H 1.64 Å, order 0.60"], "charge_on_the_first_reactants_atoms_e": 0.13, "structure_Å": "Ir 0.00 0.00 0.00; C 1.23 -0.31 -1.74; H 0.80 -0.57 -2.71; H 2.03 -0.98 -1.39; C 1.34 1.10 -1.43; H 0.83 1.82 -2.07; C 1.78 1.51 -0.17; H 2.48 0.89 0.40; H 1.70 2.56 0.12; C -1.57 0.10 -0.99; O -2.54 0.16 -1.61; C -0.88 0.47 1.64; O -1.43 0.73 2.60; C 1.52 -1.34 2.32; H 2.31 -2.04 2.64; H 1.75 -0.34 2.74; H 0.56 -1.68 2.77; O 1.47 -1.32 0.91; H 0.18 -1.58 0.40"}]}], "rates": {"°C": [100, 200, 300, 400], "log10_rate_constant_cm3_per_molecule_and_s": {"ωB97M-V": [-33.4, -29.6, -27.0, -25.1], "PW6B95-D3(BJ)": [-34.7, -30.6, -27.8, -25.8], "PBE0-D3(BJ)": [-33.2, -29.4, -26.8, -24.9], "r²SCAN-D4": [-30.0, -26.9, -24.7, -23.2], "CCSD(T)": [-32.7, -29.0, -26.5, -24.7], "range": [4.7, 3.7, 3.1, 2.6]}, "ωB97M-V_log10_chance_per_collision": [-24.1, -20.2, -17.7, -15.8], "ωB97M-V_limited_at_300_°C_by": "a saddle", "ωB97M-V_tunnelling_factor_at_the_highest_saddle": [3.7, 2.1, 1.6, 1.4]}, "doubts": ["A single product has to lose its energy in collisions, so at a reactor's low pressure the rate can be far lower, or the product may fall apart in another way."], "run_times": ["search over shapes, conformers and spins, with the learned potential OrbMol-v2, 3 runs (6 to 19 atoms): 12 to 202 s each on 4 vCPUs (AMD EPYC, Intel Xeon).", "ωB97X-D3(BJ) relaxations and vibrations, and single points in four functionals, in PySCF, 2 runs (13 to 19 atoms): 795 to 2,661 s each on 8 vCPUs (AMD EPYC).", "ωB97X-D3(BJ) relaxations and vibrations, and single points in four functionals, in PySCF (6 atoms): 31 s on 4 vCPUs (AMD EPYC).", "search for a reaction's path, with the learned potential OrbMol-v2, 3 runs (19 atoms): 640 to 872 s each on 16 vCPUs (AMD EPYC).", "ωB97X-D3(BJ) saddle search and vibrations, and single points in four functionals, in PySCF (19 atoms): 1,114 s on 8 vCPUs (AMD EPYC).", "CCSD(T) in a triple-zeta basis, and MP2 in that and a quadruple-zeta one, in PySCF, 2 runs (19 atoms): 6,813 to 12,065 s each on 32 vCPUs (AMD EPYC, Intel Xeon).", "CCSD(T) in a triple-zeta basis, and MP2 in that and a quadruple-zeta one, in PySCF (13 atoms): 3,160 s on 16 vCPUs (Intel Xeon).", "CCSD(T) in a triple-zeta basis, and MP2 in that and a quadruple-zeta one, in PySCF (6 atoms): 21 s on 4 vCPUs (AMD EPYC)."]}